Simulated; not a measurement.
{"formula": "Cu2Cr3HfSe8", "space_group": "R-3m", "property": "plasma frequency and Fermi velocity", "method": {"name": "r²SCAN", "program": "The DFT code and BoltzTraP2 26.3.1", "known_error": "In our tests on 28 metals, its plasma frequencies missed the measured ones by 13% in the median and were mostly too high, most of all in the magnets Fe and FeSn, at 1.7 and 2.6 times the measured."}, "notes": ["BoltzTraP2 interpolated the bands from 85 irreducible k-points. The sums over the Fermi surface are at 300 K, without spin–orbit coupling. The plasma frequency is Drude's, unscreened. All electrons are taken to have one mean free path λ, which isn't calculated. Correlations that make electrons heavier are left out.", "These are the figures of the magnetic order that is given, and can change much with that order.", "The remaining notes are on the crystal's structure and ground state.", "Without a U, r²SCAN can turn an insulating sulfide or selenide with moments into a metal, as r²SCAN did GaV₄S₈ in our tests, though most such metals had no gap in HSE06 either.", "r²SCAN can give a metal moments that are too large, or that the real one lacks, and can choose the wrong order."], "caution": "The crystal's structure or ground state is in some doubt; see the notes after the results.", "structure": {"cell": {"a": 7.492, "c": 18.017}, "sites": [["Cu", "6c", 0, 0, 0.3733], ["Cr", "9d", 0.5, 0, 0.5], ["Hf", "3a", 0, 0, 0], ["Se", "6c", 0, 0, 0.2415], ["Se", "18h", 0.1622, 0.8378, 0.0889]], "relaxed_in": "r²SCAN", "starting_structure": "a guess, made by putting other elements into another crystal's structure, and relaxing or resizing it with learned potentials"}, "values": {"plasma_frequency_eV": 1.94, "rms_fermi_velocity_1e5_m_per_s": 3.1, "resistivity_times_mean_free_path_1e-16_ohm_m2": 42.6, "lowest_plasma_frequency_eV": 1.89, "highest_plasma_frequency_eV": 2.02, "resistivity_times_mean_free_path_along_best_axis_1e-16_ohm_m2": 38.1, "resistivity_times_mean_free_path_along_worst_axis_1e-16_ohm_m2": 45.2, "spin_polarisation_of_current_percent": 30}, "ground_state": {"method": "r²SCAN", "program": "dft", "energy_above_hull_meV_per_atom": 6, "magnetic_order": "ferromagnetic", "kind_of_order_is_decided_in_this_method": false}, "notes_on_the_results": {"notes": ["The plasma frequency is 1.89 eV in the ab plane and 2.02 along c, with a root mean square of 1.94.", "The resistivity times λ is 45.2 × 10⁻¹⁶ Ω m² in the ab plane and 38.1 along c, with a harmonic mean of 42.6.", "The mean plasma frequency is 1.56 eV for the majority spin and 1.14 eV for the minority spin, which add in squares. In these sums the two spins have 0.24 and 0.07 states per eV and atom, with root-mean-square velocities of 2.86 and 3.79 × 10⁵ m/s. With one relaxation time, the current's spin polarisation is 30%, in favour of the majority spin.", "The remaining notes are on the crystal's structure and ground state.", "The magnetic order is undecided, since the lowest states are too close to rank with confidence."]}, "run_times": {"this_property": ["r²SCAN single point with band energies, 3 runs (14 atoms, 400 k-points, spin-polarised): from 27 s (bands at 44 k-points) to 88 s (bands at 320 k-points) on 16 vCPUs (AMD EPYC), summing to 2.4 min.", "BoltzTraP2, band interpolation and Boltzmann transport, 2 runs (14 atoms, 7 bands): 3 s (44 irreducible k-points) and 4 s (85 irreducible k-points) on 4 vCPUs (AMD EPYC).", "Together these used 39 vCPU-minutes."]}}